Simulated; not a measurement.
{"material": "C2/c Pd₅B₂(100) on Pna2₁ CdP₂(100)", "family": "metals on semiconductors and insulators", "design": {"substrate": "CdP2", "film": "Pd5B2", "fit": 1}, "method": "One abrupt interface between two stoichiometric slabs in vacuum, at 0 K, with the film strained to the substrate. Each crystal was relaxed beforehand in r²SCAN+rVV10 in VASP. The learned potential PET-MAD ranked its faces and endings, and with D3 chose the arrangement, and but for a ferromagnet set the film's thinning and inner displacements and each slab's far face, which DFT holds as they are. r²SCAN+rVV10 in our DFT code (PAW, 480 eV, dipole correction) relaxed up to 6 Å on each side of the interface, and the same atoms of each slab alone, for up to three pairs of endings. The values are those of the pair with the highest work of separation less what its two cuts cost in the potential. Band edges are those of the unstrained bulk crystals in HSE06, plus any spin–orbit shift from r²SCAN in VASP, lined up by the atoms' potentials in each slab's middle, and followed to the interface along any field there.", "check_against_measurements": {"summary": "The barriers were compared with published measurements on 249 pairs, whatever face was measured and with a pair's two barriers related by its measured gap, and were 0.45 eV off for electrons and 0.53 for holes (root mean square), with the largest misses on wide gaps. Their differences between two substrates under one metal beat predicting none, though for electrons only narrowly without the gaps of over 5 eV, but those between two metals on one substrate didn't: they were 0.44 eV off against 0.38, though 70% of those measured at 0.2 eV or more had the right sign. The works were compared with those of 62 pairs, mostly from liquid drops on ceramics or glass and then raised by 28% (the median by which the solid metals' calculated surface energies exceed their liquids' measured surface tensions), and were 0.76 J/m² too high on average, most of all on nitrides, SiC and diamond, and their differences were worse than predicting none (1.04 against 0.54 J/m²). The dipole is unchecked. Where two metals' barriers were calculated to differ by 0.65 eV or more, the measured difference was typically a third of that, so a ranking of metals is the calculation's, and may not hold in real contacts. The 25 electron barriers that were calculated at 0.6 eV or less, with 1.5 eV or more for holes, were 0.5 eV too low on average. About a fifth of the library was added after this comparison: most of its magnets, ordered alloys and semimetals, every crystal of over 24 atoms, and those with Pr, Nd or a noble gas. Eleven electron barriers with those metals, seven of them Cr's, were then 0.77 eV off, or 0.43 without Cr on BN, which was 2.2 eV too low. Three more were stopped unfinished.", "properties": {"electron barrier": {"bar": "missed, with an error in a change of substrate of 0.63 eV, against a bar of 0.40 and 1.31 for predicting no change", "least_change_taken_as_resolved": "0.65 eV"}, "hole barrier": {"bar": "missed, with an error in a change of substrate of 0.80 eV, against a bar of 0.40 and 1.71 for predicting no change", "least_change_taken_as_resolved": "0.8 eV"}}, "failed": {"a barrier's change between two metals on one substrate": "an error of 0.44 eV, against a bar of 0.40 and 0.38 for predicting no change", "work of separation": "an error in a change of 1.04 J/m², against a bar of 0.45 and 0.54 for predicting no change"}}, "known_limit": "Against measurements of liquid metals on crystals with a gap, this method's works of separation did worse than predicting no change. They are those of ideal, clean faces, and can be many times the measured ones, above all on diamond, SiC and nitrides. Where a line on other endings gives only their values, their warnings weren't printed. Such an ending may have a field, charge in its bands, next to no gap or rearranged atoms, as about half of those in a test of junctions did.", "warnings": ["Nothing tests whether the two crystals would react, or whether this interface could be grown. Other faces, endings or oxygen contents can give very different values."], "substrate": {"formula": "CdP2", "space_group": "Pna2_1", "lattice_lengths_A": [9.919, 5.402, 5.17], "face": "(100)", "cells_in_the_ending": 1, "outer_planes_before_relaxing": "Cd, P at 0.3 Å, P₂ at 1.5 Å, P at 2.7 Å", "hse06_gap_eV": 2.12, "spin_orbit_coupling_included": true, "bare_ionisation_energy_eV": 5.06, "bare_electron_affinity_eV": 2.94}, "film": {"formula": "Pd5B2", "space_group": "C2/c", "lattice_lengths_A": [12.818, 4.963, 5.477], "face": "(100)", "cells_in_the_ending": 1, "outer_planes_before_relaxing": "Pd₂, Pd₂B₂ at 1.3 Å, Pd₂ at 2.7 Å", "bare_work_function_eV": 4.5}, "fit": "1 cell of Pd₅B₂(100) on 1 of CdP₂(100), with [010] along [001], in 27.9 Å² and 52 atoms; the film is strained by +4.2% and −1.4% in the plane and −1.1% along its normal", "values": {"electron_barrier_eV": 1.38, "hole_barrier_eV": 0.74, "work_of_separation_J_per_m2": 2.16, "shortest_distance_across_A": 2.3, "interface_dipole_eV": 0.18}, "standard_errors": {"electron_barrier_eV": 0.03, "hole_barrier_eV": 0.03, "interface_dipole_eV": 0.14, "shortest_distance_across_A": 0.01}, "definitions": {"electron_barrier_eV": "The substrate's conduction edge less the Fermi level.", "hole_barrier_eV": "The Fermi level less the substrate's valence edge.", "work_of_separation_J_per_m2": "The energy to part the interface into two relaxed slabs, with the film still strained.", "shortest_distance_across_A": "The shortest distance between an atom of the substrate and one of the film.", "interface_dipole_eV": "How far joining raises the film's levels against the substrate's, from where a common vacuum level puts them.", "standard_errors": "Rough allowances for tied endings, a field in a slab or charge in r²SCAN's bands. They aren't statistical, and leave out the method's own error."}, "search": ["the learned potential PET-MAD, with D3's dispersion, relaxed 48 placings of 3 pairs of endings, and has a work of separation of 2.22 J/m² for this one", "CdP₂ ends, before relaxing and in one cell of its face, in Cd, P at 0.3 Å, P₂ at 1.5 Å, P at 2.7 Å", "Pd₅B₂ ends, before relaxing and in one cell of its face, in Pd₂, Pd₂B₂ at 1.3 Å, Pd₂ at 2.7 Å"], "other_endings": ["in the same DFT with Pd₅B₂ ending in Pd₂, Pd₂B₂ at 1.4 Å, Pd₂ at 2.7 Å, which ranks 0.07 J/m² behind: electron barrier 1.43 eV, hole barrier 0.68 eV, dipole −0.11 eV and work of separation 2.16 J/m²", "in the same DFT with Pd₅B₂ ending in Pd₂B₂, Pd₂ at 1.5 Å, Pd₂ at 2.4 Å, which ranks 0.31 J/m² behind: electron barrier 1.32 eV, hole barrier 0.80 eV, dipole +0.59 eV and work of separation 1.88 J/m²", "another pair of endings ties with the first, in this ranking or in the potential's alone, so its values could have come first"], "bonding": "shortest distance across 2.30 Å (Pd–P, the film's atom first); contacts within 1.17 times their covalent radii and 0.7 Å of both atoms' shortest: Pd–P 7.2 per nm² at 2.30–2.35 Å, Pd–Cd 14.3 per nm² at 2.75–3.02 Å", "structure": {"cell_A": [[5.17, 0.0, 0.0], [0.0, 5.402, 0.0], [0.0, 0.0, 44.8]], "symbols": "Cd P P P P Cd Cd P P P P Cd Cd P P P P Cd Cd P P P P Cd Pd Pd B B Pd Pd Pd Pd B B Pd Pd Pd Pd Pd Pd B B Pd Pd Pd Pd B B Pd Pd Pd Pd", "substrate_atoms": 24, "positions_from_the_learned_potential_A": [[2.79, 0.64, 7.43], [4.52, 2.5, 7.14], [3.41, 3.84, 8.44], [0.71, 1.5, 8.59], [1.79, 3.02, 9.69], [0.01, 4.85, 10.03], [2.59, 2.16, 11.93], [4.38, 0.32, 12.26], [3.36, 4.18, 13.39], [0.77, 1.23, 13.51], [1.79, 5.08, 14.63], [0.0, 3.24, 14.97], [2.59, 0.54, 16.89], [4.38, 2.38, 17.22], [3.36, 3.93, 18.35], [0.77, 1.48, 18.47], [1.79, 3.02, 19.59], [0.0, 4.86, 19.93], [2.56, 2.22, 21.89], [4.35, 0.33, 22.14], [3.32, 4.24, 23.34], [0.7, 1.28, 23.4], [1.88, 5.31, 24.58], [4.64, 2.79, 25.1], [5.07, 4.14, 37.66], [3.96, 1.44, 37.66], [0.66, 2.27, 37.22], [3.2, 4.97, 37.21], [1.54, 0.6, 36.41], [2.33, 3.3, 36.41], [4.93, 2.52, 35.27], [4.1, 5.22, 35.27], [0.44, 0.99, 33.97], [3.42, 3.69, 33.97], [1.44, 4.5, 33.89], [2.43, 1.8, 33.89], [4.17, 5.29, 32.63], [4.86, 2.59, 32.63], [2.43, 3.33, 31.52], [1.45, 0.64, 31.51], [3.41, 1.45, 31.17], [0.46, 4.17, 31.22], [4.18, 5.3, 29.95], [4.9, 2.6, 29.99], [2.33, 1.8, 29.04], [1.58, 4.51, 29.13], [3.1, 0.16, 27.93], [0.73, 2.85, 28.05], [3.93, 3.66, 27.59], [5.09, 1.0, 27.5], [1.41, 4.15, 26.5], [2.5, 1.37, 26.32]], "relaxed_positions_A": [[2.79, 0.64, 7.43], [4.52, 2.5, 7.14], [3.41, 3.84, 8.44], [0.71, 1.5, 8.59], [1.79, 3.02, 9.69], [0.01, 4.85, 10.03], [2.59, 2.16, 11.93], [4.38, 0.32, 12.26], [3.36, 4.18, 13.39], [0.77, 1.23, 13.51], [1.79, 5.08, 14.63], [0.0, 3.24, 14.97], [2.59, 0.54, 16.89], [4.38, 2.38, 17.22], [3.36, 3.93, 18.35], [0.77, 1.48, 18.47], [1.79, 3.02, 19.59], [0.0, 4.86, 19.93], [2.54, 2.22, 21.89], [4.33, 0.31, 22.14], [3.31, 4.23, 23.36], [0.68, 1.28, 23.39], [1.88, 5.32, 24.59], [4.65, 2.77, 25.12], [5.08, 4.14, 37.67], [3.97, 1.44, 37.68], [0.67, 2.27, 37.23], [3.21, 4.96, 37.23], [1.55, 0.6, 36.43], [2.34, 3.29, 36.43], [4.94, 2.52, 35.29], [4.11, 5.22, 35.29], [0.45, 0.99, 33.99], [3.43, 3.69, 33.99], [1.45, 4.5, 33.91], [2.44, 1.8, 33.91], [4.18, 5.29, 32.65], [4.87, 2.59, 32.65], [2.43, 3.33, 31.53], [1.47, 0.64, 31.52], [3.42, 1.45, 31.21], [0.46, 4.17, 31.22], [4.17, 5.3, 29.97], [4.9, 2.58, 30.0], [2.32, 1.8, 29.05], [1.58, 4.5, 29.14], [3.09, 0.17, 27.94], [0.72, 2.86, 28.05], [3.93, 3.66, 27.62], [5.08, 1.0, 27.53], [1.42, 4.14, 26.51], [2.49, 1.38, 26.34]], "largest_force_eV_per_A": 0.017}, "run_times": ["structure search with the learned potential PET-MAD and D3 (52 atoms): 203 s on 16 vCPUs (AMD EPYC).", "r²SCAN+rVV10 potentials and edges of a bulk crystal in our DFT code (12 atoms): 7 s on 16 vCPUs (AMD EPYC).", "HSE06 band edges of a bulk crystal in our DFT code (12 atoms): 13 s on 16 vCPUs (AMD EPYC).", "r²SCAN+rVV10 relaxation of a slab in our DFT code, 7 runs (24 to 52 atoms): 22 to 162 s each on 16 vCPUs (AMD EPYC).", "r²SCAN+rVV10 single point of a slab in our DFT code, 7 runs (24 to 52 atoms): 14 to 159 s each on 16 vCPUs (AMD EPYC, Intel Xeon)."]}